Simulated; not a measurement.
{"formula": "KTlTeSe4", "space_group": "Cm", "property": "orbital make-up of the electronic states", "method": {"name": "r²SCAN+rVV10, with Löwdin's projections of the states", "program": "our DFT code", "known_error": "In our tests on 61 crystals, our DFT code and VASP agreed within 0.05 eV on a centre and 1 point on a share nine times in ten, but another choice of orbitals often changes a share by 10 to 60% of itself, and typically moves a centre by 0.1 eV, or by 0.3 for an early metal's d and 0.7 for a metal's p."}, "notes": ["Our DFT code projects the states on free atoms' orbitals, made orthogonal by Löwdin's method, and our own script averages over energy, so counts and shares are approximate.", "A shell's centre is the mean energy of the middle 80% of its filled states, over all its element's atoms, and its marks are the means around their 10% and 90% points. Its count includes its share of the bonds, so a formally empty shell has one too.", "Energies are from the valence-band top, and states are counted down to −17 eV. A shell may have gaps between its marks, so its centre is a mean and needn't be a level. Weight in a distant band can pull a mark far out, and the centre too.", "The shares of the highest filled and the lowest empty state are means over any states that are degenerate with them. Those within 0.3 eV can differ, since a flatter band nearby can outweigh that state.", "The rest of the states lies in shells that aren't named, such as most elements' outer s, or in no orbital, as between the atoms. Most metals' empty p shells aren't projected on, so their neighbours' counts and shares take in part of that weight.", "These states are calculated without spin–orbit coupling, which would split Se 4p, Te 5p and Tl 6p.", "The remaining notes are on the crystal's structure and ground state.", "Without spin–orbit coupling, a narrow gap in r²SCAN+rVV10 of a compound of Sb, Te, Hg or Tl can be too wide as well as too narrow."], "values": {"filled_shells": {"K 3p": {"electrons_per_atom": 6.0, "centre_eV": -13.69, "lower_mark_eV": -13.8, "upper_mark_eV": -13.6}, "Tl 6s": {"electrons_per_atom": 1.9, "centre_eV": -4.67, "lower_mark_eV": -5.9, "upper_mark_eV": -1.2}, "Tl 6p": {"electrons_per_atom": 1.0, "centre_eV": null, "lower_mark_eV": null, "upper_mark_eV": -0.8}, "Te 5s": {"electrons_per_atom": 1.9, "centre_eV": -10.77, "lower_mark_eV": -13.3, "upper_mark_eV": -4.8}, "Te 5p": {"electrons_per_atom": 3.7, "centre_eV": -2.92, "lower_mark_eV": -6.7, "upper_mark_eV": -0.9}, "Se 4p": {"electrons_per_atom": 4.4, "centre_eV": -2.71, "lower_mark_eV": -6.1, "upper_mark_eV": -0.5}}, "shares_within_0.3_eV_of_the_valence_band_top_percent": {"Se 4p": 82, "Te 5p": 5, "Tl 6s": 4, "Te 5s": 3, "Tl 6p": 3, "the rest": 3}, "shares_within_0.3_eV_of_the_conduction_band_bottom_percent": {"Se 4p": 66, "Tl 6p": 9, "Te 5p": 9, "Te 5s": 1, "the rest": 15}, "shares_of_the_highest_filled_state_percent": {"Se 4p": 98, "the rest": 1}, "shares_of_the_lowest_empty_state_percent": {"Se 4p": 61, "Te 5p": 11, "Tl 6p": 10, "Te 5s": 1, "the rest": 17}}, "structure": {"cell": {"a": 10.56, "b": 8.381, "c": 5.172, "beta": 116.09}, "sites": [["K", "2a", 0, 0, 0], ["Tl", "2a", 0.3572, 0, 0.6636], ["Te", "2a", 0.6732, 0, 0.3159], ["Se", "4b", 0.0794, 0.2597, 0.5747], ["Se", "4b", 0.2603, 0.2548, 0.0566]], "relaxed_in": "r²SCAN+rVV10", "starting_structure": "a guess, made by putting other elements into another crystal's structure, and relaxing or resizing it with learned potentials"}, "ground_state": {"method": "r²SCAN+rVV10", "program": "our DFT code", "energy_above_hull_meV_per_atom": 1, "magnetic_order": "none"}, "notes_on_the_results": {"notes": ["Part of Tl 6p lies far down, among the s bands, which pull its lower mark down to −14.2 eV, and can pull its centre too, which comes out at −4.27 eV, so neither is given as a value.", "The highest energy at which K 3p holds most of the states is −13.55 eV, and the next band begins 0.50 eV above that."]}, "run_times": {"this_property": ["Our DFT code, r²SCAN+rVV10 single point with density of states (7 atoms, 175 k-points, 972-point k-mesh for the density of states): 51 s on 16 vCPUs (Intel Xeon)."]}}